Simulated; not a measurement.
{"formula": "Nb7Ir6", "space_group": "R-3m", "property": "plasma frequency and Fermi velocity", "method": {"name": "r²SCAN", "program": "The DFT code and BoltzTraP2 26.3.1", "known_error": "In our tests on 28 metals, its plasma frequencies missed the measured ones by 13% in the median and were mostly too high, most of all in the magnets Fe and FeSn, at 1.7 and 2.6 times the measured."}, "notes": ["BoltzTraP2 interpolated the bands from 5538 irreducible k-points. The sums over the Fermi surface are at 300 K, without spin–orbit coupling. The plasma frequency is Drude's, unscreened. All electrons are taken to have one mean free path λ, which isn't calculated. Correlations that make electrons heavier are left out."], "structure": {"cell": {"a": 5.275, "c": 26.655}, "sites": [["Nb", "3a", 0, 0, 0], ["Nb", "6c", 0, 0, 0.166], ["Nb", "6c", 0, 0, 0.3481], ["Nb", "6c", 0, 0, 0.4512], ["Ir", "18h", 0.1638, 0.8362, 0.7457]], "relaxed_in": "r²SCAN", "starting_structure": "a guess, made by putting other elements into another crystal's structure, and relaxing or resizing it with learned potentials"}, "values": {"plasma_frequency_eV": 2.86, "rms_fermi_velocity_1e5_m_per_s": 2.51, "resistivity_times_mean_free_path_1e-16_ohm_m2": 16.1, "lowest_plasma_frequency_eV": 2.73, "highest_plasma_frequency_eV": 2.93, "resistivity_times_mean_free_path_along_best_axis_1e-16_ohm_m2": 15.3, "resistivity_times_mean_free_path_along_worst_axis_1e-16_ohm_m2": 18.3}, "ground_state": {"method": "r²SCAN", "program": "dft", "energy_above_hull_meV_per_atom": 31, "magnetic_order": "none"}, "notes_on_the_results": {"notes": ["The plasma frequency is 2.93 eV in the ab plane and 2.73 along c, with a root mean square of 2.86. On their own k-mesh, these sums have 0.82 states per eV and atom at the Fermi level.", "The resistivity times λ is 15.3 × 10⁻¹⁶ Ω m² in the ab plane and 18.3 along c, with a harmonic mean of 16.1."]}, "run_times": {"this_property": ["r²SCAN single point with band energies, 17 runs (13 atoms, 256 k-points): from 9 s (bands at 48 k-points) to 55 s (bands at 320 k-points) on 16 vCPUs, summing to 11 min.", "BoltzTraP2, band interpolation and Boltzmann transport, 5 runs (13 atoms, 9 bands): from 3 s (48 irreducible k-points) to 22 s (1,943 irreducible k-points) on 4 vCPUs, summing to 41 s.", "BoltzTraP2, band interpolation and Boltzmann transport (13 atoms, 9 bands, 5,538 irreducible k-points): 2.5 min on 32 vCPUs (AMD EPYC).", "Together these used 4.3 vCPU-hours."]}}